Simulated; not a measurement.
{"formula": "K2CrTe3O12", "space_group": "C2/m", "property": "magnetic ground state among collinear orders", "method": {"name": "r²SCAN", "program": "dft", "known_error": "On insulators without a U in our tests, it told rightly whether a magnet has a net moment or is an antiferromagnet in 124 of 135, missed measured ordered moments by 0.4 μB on average, and gave an order to 9 of 22 that really have none. Its competing phases and elements may have used any of our builds. Put on one zero, their energies agreed within 0.13 meV per atom in nine of ten, but about one magnetic run in fifty ended in another state."}, "notes": ["The moments are spins alone, and a site's is that within a sphere whose radius is about 0.4 of its atom's shortest bond.", "The values with spin–orbit coupling rest on a further run, with no atom moved and the spins started along c. All the others leave it out."], "caution": "Some of these results are doubtful; see the notes after them.", "structure": {"cell": {"a": 12.056, "b": 7.138, "c": 7.046, "beta": 124}, "sites": [["K", "4i", 0.361, 0, 0.6238], ["Cr", "2a", 0, 0, 0], ["Te", "2c", 0, 0, 0.5], ["Te", "4e", 0.25, 0.25, 0], ["O", "4i", 0.0692, 0, 0.3211], ["O", "4i", 0.3273, 0, 0.0667], ["O", "8j", 0.1258, 0.1893, 0.072], ["O", "8j", 0.1288, 0.1989, 0.6756]], "relaxed_in": "r²SCAN", "starting_structure": "a guess, made by putting other elements into another crystal's structure, and relaxing or resizing it with learned potentials"}, "values": {"magnetic_order": "antiferromagnetic", "kind_of_order_is_decided_in_this_method": true, "net_moment_μB_per_formula_unit": 0.0, "site_moments_μB": {"Cr": [1.63, -1.63]}, "with_spin_orbit": {"sizes_of_spin_moments_μB": {"Cr": 1.63}}, "without_it_on_the_same_k_points": {"sizes_of_spin_moments_μB": {"Cr": 1.63}}, "list_of_orders": [{"order": "the ground state's order (spins opposed in none of the Cr–Cr pairs at 7.01 Å and all at 7.05 Å)", "energy_meV_per_magnetic_atom": -1.6}, {"order": "parallel spins", "energy_meV_per_magnetic_atom": 0}, {"order": "spins opposed in half of the Cr–Cr pairs at 7.01 Å and all at 7.05 Å", "energy_meV_per_magnetic_atom": 0.2}, {"order": "spins opposed in half of the Cr–Cr pairs at 7.01 Å and none at 7.05 Å", "energy_meV_per_magnetic_atom": 1.9}, {"order": "spins opposed in all of the Cr–Cr pairs at 7.01 Å and all at 7.05 Å", "energy_meV_per_magnetic_atom": 2.3}]}, "ground_state": {"method": "r²SCAN", "program": "dft", "energy_above_hull_meV_per_atom": 0}, "notes_on_the_results": {"notes": ["By their coarse meshes of k-points, the list's energies can be several meV off.", "The crystal's relaxation began in space group C2 with 18 atoms in the primitive cell, and ended within 0.03 Å of the higher symmetry of space group C2/m.", "Spins are parallel out to 7.01 Å, and opposed in all of the Cr–Cr pairs at 7.05 Å and in none at 7.14 Å. The spins form alternating (001) layers, 5.8 Å apart. With its spins parallel, the net moment is 2.00 μB per formula unit, which counts the spin outside the spheres too.", "This is the lowest state found from 12 collinear starts. The list's distances and energies, per Cr, are from rougher runs with fewer k-points, on the structure relaxed from parallel spins. With the two compared states relaxed and with the full k-points, this state lies 1.6 meV per Cr below parallel spins. The list leaves out further states, from +3.2 up.", "Without a U, the gap in r²SCAN of a compound with moments on an open d shell can be several times too narrow."]}}